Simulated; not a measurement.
{"formula": "MnNiP4", "space_group": "P2/m", "property": "magnetic ground state among collinear orders", "method": {"name": "r²SCAN", "program": "dft", "known_error": "On metals of V to Ni other than oxides and halides in our tests, it told rightly whether a magnet has a net moment or is an antiferromagnet in 82 of 96, made strong magnets' net moments 14% too large on average, and gave moments to 13 of 22 that have no magnetic order. Its competing phases and elements may have used any of our builds. Put on one zero, their energies agreed within 0.13 meV per atom in nine of ten, but about one magnetic run in fifty ended in another state."}, "structure": {"cell": {"a": 4.907, "b": 2.84, "c": 5.644, "beta": 89.92}, "sites": [["Mn", "1a", 0, 0, 0], ["Ni", "1h", 0.5, 0.5, 0.5], ["P", "2m", 0.1682, 0, 0.6341], ["P", "2n", 0.3237, 0.5, 0.1235]], "relaxed_in": "r²SCAN", "starting_structure": "a guess, made by putting other elements into another crystal's structure, and relaxing or resizing it with learned potentials"}, "values": {"magnetic_order": "none", "kind_of_order_is_decided_in_this_method": true, "net_moment_μB_per_formula_unit": 0.0}, "ground_state": {"method": "r²SCAN", "program": "dft", "energy_above_hull_meV_per_atom": 15}, "notes_on_the_results": {"notes": ["This is the lowest state found from 14 collinear starts. With the two compared states relaxed and with the full k-points, this state lies 163 meV per Mn below parallel spins."]}}